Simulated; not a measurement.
{"material": "Ia-3 Lu₂O₃(110) on P-4m2 AlInP₂(112) [zincblende (110)]", "family": "junctions of semiconductors and insulators", "design": {"substrate": "AlInP2", "film": "Lu2O3", "fit": 1}, "method": "One abrupt interface between two stoichiometric slabs in vacuum, at 0 K, with the film strained to the substrate. Indices are on the axes of each space group's standard setting. Each crystal was relaxed beforehand in r²SCAN+rVV10 in VASP. The learned potential PET-MAD ranked its faces and endings, and with D3 chose the arrangement, and but for magnetic metals and some other magnets set the film's thinning and inner displacements and each slab's far face, which DFT holds as they are. r²SCAN+rVV10 in our DFT code (PAW, 480 eV, dipole correction) relaxed up to 6 Å on each side of the interface, and the same atoms of each slab alone, for up to three pairs of endings. The values are those of the pair with the highest work of separation less the cost of its two cuts, which is the potential's less what the bare slabs gain in DFT. Band edges are those of the unstrained bulk crystals in HSE06, plus any spin–orbit shift from r²SCAN in VASP, lined up by the atoms' potentials in each slab's middle, and followed to the interface along any field there.", "check_against_measurements": {"summary": "The valence offsets were compared with published measurements on 103 pairs, whatever face was measured, and the conduction offsets on 40, many of them derived from measured gaps. They were 0.91 and 0.93 eV off (root mean square). Half of the valence offsets were within 0.38 eV, but 19 missed by over 1 eV, and the worst by 3.9 eV. Sorted afterwards, those with a face that is said to be made neutral by a partly filled plane, or with a warning of a field, did no better than predicting no change, and those with a gap of over 6 eV were about 1.2 eV off. The work and the dipole are unchecked. About a fifth of the library was added after this comparison: most of its magnets, ordered alloys and semimetals, every crystal of over 24 atoms, and those with Pr, Nd or a noble gas.", "properties": {"valence offset": {"bar": "missed, with a mean error in a change of 0.92 eV, against a bar of 0.35 and 1.76 for predicting no change", "least_change_taken_as_resolved": "0.95 eV"}, "conduction offset": {"bar": "missed, with a mean error in a change of 0.70 eV, against a bar of 0.35 and 1.42 for predicting no change", "least_change_taken_as_resolved": "0.95 eV"}}}, "warnings": ["The 4f electrons of Lu are held in the core, as for a trivalent atom, by pslibrary's PAW files with an added f projector that was set by agreement with VASP.", "AlInP₂ is a small ordered cell, which stands for a crystal whose mixed atoms are usually disordered. Its gap and band edges may differ from a random one's by a few tenths of an eV.", "Only those faces of Lu₂O₃ that have small cells were tried, so it may have one of lower energy.", "Nothing tests how far the two crystals would react in time, or whether this interface could be grown. Other faces, endings or oxygen contents can give very different values."], "caution": "Some of these results are doubtful; see the notes after them.", "substrate": {"formula": "AlInP2", "space_group": "P-4m2", "face": "(112)", "cells_in_the_ending": 1, "outer_planes_before_relaxing": "AlInP₂, AlInP₂ at 2.1 Å", "on_the_relaxed_bare_face": "each element's outermost atom lies at a depth of 0.0 Å for P, 0.7 Å for In and 0.8 Å for Al", "hse06_gap_eV": 2.19, "r2scan_rvv10_gap_without_spin_orbit_coupling_eV": 1.84, "spin_orbit_coupling_included": true, "bare_ionisation_energy_eV": 5.84, "bare_electron_affinity_eV": 3.65}, "film": {"formula": "Lu2O3", "space_group": "Ia-3", "face": "(110)", "cells_in_the_ending": 1, "outer_planes_before_relaxing": "Lu₃O₃, LuO₃ at 0.4 Å, LuO₃ at 1.8 Å, Lu₃O₂ at 2.2 Å", "on_the_relaxed_bare_face": "each element's outermost atom lies at a depth of 0.0 Å for O and 0.1 Å for Lu", "note": "The lattice lengths are the unstrained crystal's, and the bare levels the strained film's.", "hse06_gap_eV": 5.72, "r2scan_rvv10_gap_without_spin_orbit_coupling_eV": 4.64, "spin_orbit_coupling_included": true, "bare_ionisation_energy_eV": 5.97, "bare_electron_affinity_eV": 0.25}, "fit": "2 cells of Lu₂O₃(110) on 3 of AlInP₂(112), with [001] along [20-1], in 136.1 Å² and 308 atoms; the film is strained by −4.0% and −4.3% in the plane and +4.1% along its normal", "values": {"valence_offset_eV": -1.82, "conduction_offset_eV": 1.71, "work_of_separation_J_per_m2": 0.96, "shortest_distance_across_A": 1.78, "interface_dipole_eV": -1.69, "alignment": "straddling (type I), with the lower conduction edge in AlInP₂ and the higher valence edge in AlInP₂"}, "standard_errors": {}, "definitions": {"valence_offset_eV": "The film's valence edge less the substrate's.", "conduction_offset_eV": "The film's conduction edge less the substrate's.", "work_of_separation_J_per_m2": "The energy to part the interface into two relaxed slabs, with the film still strained.", "shortest_distance_across_A": "The shortest distance between an atom of the substrate and one of the film.", "interface_dipole_eV": "How far joining raises the film's levels against the substrate's, from where a common vacuum level puts them."}, "search": ["the learned potential PET-MAD, with D3's dispersion, relaxed 32 placings of 2 pairs of endings, and has a work of separation of 1.03 J/m² for this one", "AlInP₂ ends, before relaxing and in one cell of its face, in AlInP₂, AlInP₂ at 2.1 Å", "Lu₂O₃ ends, before relaxing and in one cell of its face, in Lu₃O₃, LuO₃ at 0.4 Å, LuO₃ at 1.8 Å, Lu₃O₂ at 2.2 Å", "AlInP₂'s indices are on its ordered cell's axes, and its (112) is the (110) face of its parent zincblende"], "other_endings": ["in the same DFT with Lu₂O₃ ending in LuO₃, Lu₃O₂ at 0.4 Å, O at 0.6 Å, Lu₃O₃ at 2.0 Å, which ranks 0.08 J/m² behind: valence offset −2.27 eV, conduction offset +1.26 eV, dipole −1.91 eV and work of separation 0.88 J/m², with a bare ionisation energy of 6.20 eV for Lu₂O₃ and O–Al nearest across (its joined cell's furthest atom, of O, moved 1.46 Å; less sure, for a rearranged joined cell)"], "bonding": "shortest distance across 1.78 Å (O–Al, the film's atom first); contacts within 1.17 times their covalent radii and 0.7 Å of both atoms' shortest: O–Al 1.5 per nm² at 1.78–1.80 Å, O–In 0.7 per nm² at 2.23 Å, Lu–P 5.9 per nm² at 2.81–3.35 Å, Lu–In 1.5 per nm² at 3.14–3.42 Å", "structure": {"cell_A": [[5.656, 8.022, 0.0], [-11.313, 8.022, 0.0], [0.0, 0.0, 50.4]], "symbols": "P In Al P P In Al P P In Al P P In Al P P In Al P P In Al P P In Al P P In Al P P In Al P P In Al P P In Al P P In Al P P In Al P P In Al P P In Al P P In Al P P In Al P P In Al P P In Al P P In Al P P In Al P P In Al P P In Al P P In Al P P In Al P P In Al P P In Al P O Lu O O Lu Lu O O Lu O Lu O O O Lu Lu O O O Lu O Lu O O Lu Lu O O Lu O Lu O O O Lu Lu O O O Lu O Lu O O Lu Lu O O Lu O Lu O O O Lu Lu O O O Lu O Lu O O Lu Lu O O Lu O Lu O O O Lu Lu O O O Lu O Lu O O Lu Lu O O Lu O Lu O O O Lu Lu O O O Lu O Lu O O Lu Lu O O Lu O Lu O O O Lu Lu O O O Lu O Lu O O Lu Lu O O Lu O Lu O O O Lu Lu O O O Lu O Lu O O Lu Lu O O Lu O Lu O O O Lu Lu O O O Lu O Lu O O Lu Lu O O Lu O Lu O O O Lu Lu O O O Lu O Lu O O Lu Lu O O Lu O Lu O O O Lu Lu O O O Lu", "substrate_atoms": 108, "positions_from_the_learned_potential_A": [[-7.13, 5.84, 7.11], [5.26, 7.99, 7.79], [-0.42, 11.93, 7.84], [-1.68, 10.06, 7.27], [-4.26, 11.87, 9.31], [-2.83, 13.96, 9.29], [-2.84, 9.97, 9.33], [-4.23, 8.04, 9.51], [-1.43, 9.88, 11.29], [-5.68, 11.98, 11.43], [-5.67, 15.98, 11.42], [-7.11, 6.05, 11.46], [-9.9, 7.88, 13.31], [-2.83, 9.97, 13.4], [-2.83, 13.98, 13.4], [-4.24, 12.07, 13.49], [-7.07, 5.88, 15.32], [-5.66, 16.0, 15.41], [-5.66, 11.99, 15.41], [-1.41, 10.07, 15.5], [-4.24, 11.91, 17.32], [-2.83, 14.0, 17.41], [-2.83, 9.99, 17.41], [-4.24, 8.08, 17.5], [-1.4, 9.91, 19.34], [-5.65, 11.97, 19.42], [-5.65, 16.03, 19.44], [-7.08, 6.06, 19.53], [-9.95, 7.85, 21.39], [-2.81, 10.04, 21.45], [-2.89, 13.98, 21.43], [-4.28, 12.06, 21.55], [-7.3, 5.88, 23.42], [-6.05, 7.99, 22.95], [-5.77, 11.85, 23.41], [-1.41, 10.07, 23.61], [-7.13, 13.87, 7.11], [-0.39, 7.99, 7.79], [-6.08, 11.93, 7.84], [-7.33, 10.06, 7.27], [1.39, 3.85, 9.31], [2.83, 5.94, 9.29], [-8.5, 9.97, 9.33], [-9.89, 8.04, 9.51], [-7.09, 9.88, 11.29], [-0.03, 3.96, 11.43], [-0.02, 7.96, 11.42], [4.2, 6.05, 11.46], [1.41, 7.88, 13.31], [-8.48, 9.97, 13.4], [2.83, 5.96, 13.4], [1.41, 4.05, 13.49], [-7.07, 13.9, 15.32], [-0.0, 7.98, 15.41], [0.0, 3.97, 15.41], [-7.07, 10.07, 15.5], [1.41, 3.89, 17.32], [2.83, 5.98, 17.41], [-8.48, 9.99, 17.41], [-9.9, 8.08, 17.5], [-7.08, 9.89, 19.3], [-0.04, 3.99, 19.35], [-0.02, 7.98, 19.36], [-7.02, 14.1, 19.46], [1.51, 7.9, 21.21], [-8.59, 9.97, 21.34], [2.99, 6.01, 21.42], [1.52, 4.18, 21.35], [-7.2, 13.86, 23.47], [5.55, 7.9, 23.54], [-0.27, 4.12, 22.77], [-7.31, 10.04, 23.45], [-1.48, 5.84, 7.11], [-6.05, 7.99, 7.79], [-0.42, 3.91, 7.84], [-1.68, 2.04, 7.27], [-4.26, 3.85, 9.31], [-2.83, 5.94, 9.29], [2.82, 9.97, 9.33], [1.42, 8.04, 9.51], [-1.43, 1.86, 11.29], [-0.03, 11.98, 11.43], [-5.67, 7.96, 11.42], [-1.46, 6.05, 11.46], [-4.24, 7.88, 13.31], [2.83, 9.97, 13.4], [-2.83, 5.96, 13.4], [-4.24, 4.05, 13.49], [-1.41, 5.88, 15.32], [-5.66, 7.98, 15.41], [0.0, 11.99, 15.41], [-1.41, 2.05, 15.5], [-4.24, 3.89, 17.32], [-2.83, 5.98, 17.41], [2.83, 9.99, 17.41], [1.41, 8.08, 17.5], [-1.45, 1.89, 19.34], [-5.63, 3.99, 19.49], [-5.67, 7.98, 19.38], [-1.46, 6.07, 19.55], [-4.21, 7.91, 21.29], [-2.88, 2.06, 21.46], [-2.9, 5.94, 21.49], [-4.35, 4.09, 21.72], [-1.62, 5.87, 23.5], [-0.36, 7.92, 22.78], [-0.15, 12.08, 23.72], [-1.19, 2.12, 23.27], [-6.81, 11.63, 43.29], [-0.13, 5.56, 43.11], [1.98, 5.78, 43.2], [-1.48, 1.32, 43.12], [2.44, 3.58, 42.91], [5.34, 7.7, 42.82], [-5.02, 13.9, 43.17], [-0.0, 9.47, 42.7], [-6.28, 9.72, 42.68], [0.27, 3.63, 42.66], [-6.15, 12.76, 41.61], [-10.77, 8.62, 41.19], [-0.01, 6.38, 41.2], [4.33, 6.75, 41.27], [2.25, 6.32, 41.12], [-3.41, 10.43, 41.17], [1.96, 8.4, 40.91], [-8.27, 12.27, 40.97], [-5.47, 10.85, 40.98], [-0.21, 8.54, 40.8], [-2.56, 11.61, 39.54], [-5.95, 15.47, 39.45], [-5.4, 13.31, 39.45], [-8.18, 9.91, 39.24], [2.43, 9.66, 39.19], [-0.41, 5.61, 39.18], [-1.12, 1.33, 39.13], [1.78, 5.94, 38.96], [2.33, 3.79, 38.93], [-1.09, 7.63, 38.84], [-3.39, 10.75, 37.57], [1.83, 8.42, 37.45], [4.66, 7.0, 37.43], [-5.58, 10.87, 37.42], [-5.83, 12.96, 37.29], [-0.24, 8.86, 37.29], [-7.89, 12.51, 37.16], [-3.62, 12.87, 37.15], [1.49, 2.65, 37.14], [2.58, 6.51, 37.02], [-9.59, 7.66, 35.73], [2.62, 9.59, 35.69], [-3.65, 9.77, 35.65], [1.46, 5.53, 35.47], [5.26, 7.63, 35.41], [2.43, 3.62, 35.41], [-7.92, 9.73, 35.35], [-5.63, 13.51, 35.17], [-3.41, 13.69, 35.13], [3.13, 7.6, 35.09], [-0.55, 8.74, 33.8], [-7.94, 12.61, 33.68], [-5.66, 10.41, 33.67], [1.43, 2.75, 33.66], [-3.45, 10.31, 33.53], [2.27, 6.4, 33.53], [-3.7, 12.41, 33.4], [-11.11, 8.27, 33.39], [0.2, 6.84, 33.37], [-5.9, 12.53, 33.25], [3.11, 7.62, 31.97], [-8.78, 11.48, 31.92], [0.27, 9.33, 31.87], [-5.35, 13.92, 31.71], [-0.4, 5.62, 31.64], [-6.06, 9.63, 31.64], [1.72, 5.35, 31.58], [-3.89, 9.94, 31.41], [5.15, 7.79, 31.36], [-6.73, 11.65, 31.32], [2.3, 6.77, 29.99], [-3.82, 12.42, 29.92], [1.79, 2.97, 29.93], [0.09, 6.88, 29.9], [-0.15, 8.97, 29.72], [-5.89, 12.86, 29.73], [-10.73, 8.5, 29.64], [2.09, 8.92, 29.56], [4.37, 6.67, 29.55], [-3.05, 10.54, 29.45], [-6.73, 11.65, 28.12], [-0.22, 5.59, 28.15], [1.98, 5.79, 28.11], [-1.24, 1.44, 27.77], [2.4, 3.68, 27.9], [-5.89, 15.6, 27.78], [-5.07, 13.64, 27.79], [0.08, 9.49, 27.61], [-6.33, 9.62, 27.73], [0.3, 3.58, 27.52], [-6.36, 12.79, 26.26], [-10.75, 8.63, 25.52], [0.02, 6.37, 26.19], [4.17, 6.69, 26.43], [2.2, 6.28, 25.91], [-3.39, 10.44, 25.94], [1.81, 8.39, 25.76], [2.91, 4.18, 25.93], [-4.97, 11.65, 24.99], [-0.32, 8.36, 25.87], [-3.98, 3.61, 43.29], [-2.96, 13.58, 43.11], [-6.5, 5.78, 43.2], [-4.3, 9.34, 43.12], [-0.39, 11.61, 42.91], [-3.14, 7.7, 42.82], [-2.19, 5.88, 43.17], [-8.49, 9.47, 42.7], [2.2, 9.72, 42.68], [-2.56, 11.65, 42.66], [-3.32, 4.74, 41.61], [-2.29, 8.62, 41.19], [-8.49, 6.38, 41.2], [-4.16, 6.75, 41.27], [-6.24, 6.32, 41.12], [-0.58, 2.41, 41.17], [-6.52, 8.4, 40.91], [-5.44, 4.25, 40.97], [-2.64, 2.83, 40.98], [-8.7, 8.54, 40.8], [0.27, 3.59, 39.54], [-3.12, 7.45, 39.45], [-2.58, 5.28, 39.45], [0.31, 9.91, 39.24], [-6.05, 9.66, 39.19], [-3.24, 13.63, 39.18], [-3.95, 9.35, 39.13], [-6.7, 5.94, 38.96], [-0.5, 11.81, 38.93], [-9.57, 7.63, 38.84], [-0.56, 2.73, 37.57], [-6.65, 8.42, 37.45], [-3.83, 7.0, 37.43], [-2.75, 2.85, 37.42], [-3.0, 4.94, 37.29], [-8.73, 8.86, 37.29], [-5.06, 4.49, 37.16], [-0.79, 4.85, 37.15], [-1.34, 10.67, 37.14], [-5.9, 6.51, 37.02], [-1.1, 7.66, 35.73], [-5.87, 9.59, 35.69], [-0.83, 1.75, 35.65], [-7.02, 5.53, 35.47], [-3.23, 7.63, 35.41], [-0.4, 11.64, 35.41], [0.56, 9.73, 35.35], [-2.8, 5.49, 35.17], [-0.59, 5.67, 35.13], [-5.35, 7.6, 35.09], [-9.04, 8.74, 33.8], [-5.12, 4.59, 33.68], [-2.83, 2.39, 33.67], [-1.4, 10.77, 33.66], [-0.62, 2.29, 33.53], [-6.21, 6.4, 33.53], [-0.88, 4.39, 33.4], [-2.63, 8.27, 33.39], [-8.28, 6.84, 33.37], [-3.07, 4.51, 33.25], [-5.38, 7.62, 31.97], [-0.29, 11.48, 31.92], [-8.22, 9.33, 31.87], [-2.52, 5.9, 31.71], [-3.23, 13.64, 31.64], [2.43, 9.63, 31.64], [-6.76, 5.35, 31.58], [-1.07, 1.92, 31.41], [-3.33, 7.79, 31.36], [-3.9, 3.63, 31.32], [-6.21, 6.69, 30.03], [-1.04, 4.39, 29.9], [-0.96, 11.06, 29.8], [-8.4, 6.85, 29.88], [-8.71, 8.94, 29.79], [-3.11, 4.85, 29.71], [-2.25, 8.55, 29.61], [-6.47, 8.82, 29.64], [-4.17, 6.68, 29.62], [-0.28, 2.48, 29.45], [-3.95, 3.74, 28.05], [-3.02, 13.61, 28.13], [-6.44, 5.72, 28.07], [-4.26, 9.73, 27.81], [-0.38, 11.61, 27.75], [-3.33, 7.67, 27.81], [-2.28, 5.82, 27.81], [-8.57, 9.51, 27.64], [2.3, 9.68, 27.38], [-2.49, 11.65, 27.36], [-3.31, 4.87, 26.19], [-2.31, 8.72, 26.29], [-8.5, 6.76, 26.41], [-4.33, 6.73, 26.22], [-6.35, 6.4, 26.0], [-0.54, 2.42, 25.98], [-6.45, 8.52, 25.98], [-5.4, 4.26, 25.46], [-2.47, 3.0, 25.93], [-8.6, 8.66, 25.71]], "relaxed_positions_A": [[-7.13, 5.84, 7.11], [5.26, 7.99, 7.79], [-0.42, 11.93, 7.84], [-1.68, 10.06, 7.27], [-4.26, 11.87, 9.31], [-2.83, 13.96, 9.29], [-2.84, 9.97, 9.33], [-4.23, 8.04, 9.51], [-1.43, 9.88, 11.29], [-5.68, 11.98, 11.43], [-5.67, 15.98, 11.42], [-7.11, 6.05, 11.46], [-9.9, 7.88, 13.31], [-2.83, 9.97, 13.4], [-2.83, 13.98, 13.4], [-4.24, 12.07, 13.49], [-7.07, 5.88, 15.32], [-5.66, 16.0, 15.41], [-5.66, 11.99, 15.41], [-1.41, 10.07, 15.5], [-4.24, 11.91, 17.32], [-2.83, 14.0, 17.41], [-2.83, 9.99, 17.41], [-4.24, 8.08, 17.5], [-1.41, 9.91, 19.34], [-5.64, 11.98, 19.44], [-5.65, 16.03, 19.45], [-7.08, 6.07, 19.52], [-9.95, 7.86, 21.41], [-2.8, 10.04, 21.47], [-2.86, 14.01, 21.44], [-4.26, 12.08, 21.58], [-7.31, 5.92, 23.45], [-6.04, 8.06, 23.08], [-5.76, 11.86, 23.44], [-1.42, 10.07, 23.65], [-7.13, 13.87, 7.11], [-0.39, 7.99, 7.79], [-6.08, 11.93, 7.84], [-7.33, 10.06, 7.27], [1.39, 3.85, 9.31], [2.83, 5.94, 9.29], [-8.5, 9.97, 9.33], [-9.89, 8.04, 9.51], [-7.09, 9.88, 11.29], [-0.03, 3.96, 11.43], [-0.02, 7.96, 11.42], [4.2, 6.05, 11.46], [1.41, 7.88, 13.31], [-8.48, 9.97, 13.4], [2.83, 5.96, 13.4], [1.41, 4.05, 13.49], [-7.07, 13.9, 15.32], [0.0, 7.98, 15.41], [0.0, 3.97, 15.41], [-7.07, 10.07, 15.5], [1.41, 3.89, 17.32], [2.83, 5.98, 17.41], [-8.48, 9.99, 17.41], [-9.9, 8.08, 17.5], [-7.08, 9.9, 19.31], [-0.05, 3.99, 19.35], [-0.01, 7.98, 19.37], [-7.02, 14.1, 19.46], [1.51, 7.91, 21.23], [-8.57, 9.96, 21.35], [3.0, 6.01, 21.43], [1.52, 4.17, 21.35], [-7.2, 13.86, 23.48], [5.52, 7.93, 23.55], [-0.29, 4.13, 22.75], [-7.35, 10.11, 23.49], [-1.48, 5.84, 7.11], [-6.05, 7.99, 7.79], [-0.42, 3.91, 7.84], [-1.68, 2.04, 7.27], [-4.26, 3.85, 9.31], [-2.83, 5.94, 9.29], [2.82, 9.97, 9.33], [1.42, 8.04, 9.51], [-1.43, 1.86, 11.29], [-0.03, 11.98, 11.43], [-5.67, 7.96, 11.42], [-1.46, 6.05, 11.46], [-4.24, 7.88, 13.31], [2.83, 9.97, 13.4], [-2.83, 5.96, 13.4], [-4.24, 4.05, 13.49], [-1.41, 5.88, 15.32], [-5.66, 7.98, 15.41], [0.0, 11.99, 15.41], [-1.41, 2.05, 15.5], [-4.24, 3.89, 17.32], [-2.83, 5.98, 17.41], [2.83, 9.99, 17.41], [1.41, 8.08, 17.5], [-1.46, 1.89, 19.35], [-5.63, 3.99, 19.49], [-5.66, 7.99, 19.41], [-1.47, 6.08, 19.55], [-4.23, 7.93, 21.35], [-2.89, 2.08, 21.47], [-2.92, 5.95, 21.5], [-4.37, 4.1, 21.73], [-1.64, 5.87, 23.52], [-0.38, 7.91, 22.79], [-0.18, 12.09, 23.76], [-1.22, 2.15, 23.31], [-6.81, 11.62, 43.24], [-0.13, 5.55, 43.06], [1.98, 5.77, 43.15], [-1.47, 1.31, 43.07], [2.44, 3.58, 42.86], [5.34, 7.7, 42.77], [-5.02, 13.89, 43.12], [-0.0, 9.46, 42.65], [-6.28, 9.71, 42.63], [0.27, 3.62, 42.61], [-6.15, 12.75, 41.56], [-10.77, 8.62, 41.14], [-0.0, 6.37, 41.15], [4.33, 6.74, 41.22], [2.25, 6.31, 41.07], [-3.41, 10.43, 41.12], [1.96, 8.39, 40.86], [-8.27, 12.27, 40.92], [-5.47, 10.85, 40.93], [-0.21, 8.53, 40.75], [-2.56, 11.6, 39.49], [-5.95, 15.46, 39.4], [-5.4, 13.3, 39.4], [-8.18, 9.9, 39.19], [2.43, 9.66, 39.14], [-0.41, 5.6, 39.13], [-1.12, 1.33, 39.08], [1.78, 5.93, 38.91], [2.33, 3.78, 38.88], [-1.09, 7.62, 38.79], [-3.38, 10.74, 37.52], [1.83, 8.41, 37.4], [4.66, 6.99, 37.38], [-5.58, 10.86, 37.37], [-5.83, 12.96, 37.24], [-0.24, 8.85, 37.24], [-7.89, 12.5, 37.11], [-3.62, 12.86, 37.1], [1.49, 2.64, 37.09], [2.58, 6.51, 36.96], [-9.58, 7.65, 35.68], [2.62, 9.58, 35.64], [-3.65, 9.76, 35.6], [1.47, 5.52, 35.42], [5.26, 7.62, 35.36], [2.43, 3.61, 35.36], [-7.92, 9.73, 35.3], [-5.63, 13.5, 35.12], [-3.41, 13.69, 35.08], [3.13, 7.59, 35.04], [-0.55, 8.74, 33.75], [-7.94, 12.6, 33.63], [-5.66, 10.4, 33.61], [1.43, 2.74, 33.6], [-3.45, 10.31, 33.48], [2.28, 6.39, 33.48], [-3.7, 12.4, 33.35], [-11.11, 8.26, 33.34], [0.2, 6.83, 33.32], [-5.9, 12.52, 33.19], [3.11, 7.61, 31.91], [-8.78, 11.47, 31.87], [0.27, 9.32, 31.82], [-5.35, 13.91, 31.65], [-0.4, 5.61, 31.59], [-6.05, 9.63, 31.59], [1.72, 5.34, 31.53], [-3.89, 9.93, 31.36], [5.15, 7.78, 31.31], [-6.73, 11.64, 31.27], [2.29, 6.77, 29.97], [-3.82, 12.4, 29.9], [1.8, 2.94, 29.89], [0.1, 6.86, 29.86], [-0.16, 8.95, 29.7], [-5.89, 12.87, 29.72], [-10.72, 8.5, 29.62], [2.06, 8.9, 29.55], [4.36, 6.67, 29.53], [-3.05, 10.52, 29.42], [-6.72, 11.63, 28.11], [-0.2, 5.56, 28.13], [1.98, 5.75, 28.12], [-1.25, 1.43, 27.79], [2.42, 3.66, 27.88], [-5.92, 15.59, 27.79], [-5.07, 13.66, 27.8], [0.09, 9.51, 27.62], [-6.32, 9.62, 27.69], [0.32, 3.56, 27.52], [-6.33, 12.8, 26.28], [-10.74, 8.62, 25.55], [0.05, 6.38, 26.2], [4.19, 6.68, 26.43], [2.22, 6.29, 25.93], [-3.37, 10.41, 25.96], [1.83, 8.4, 25.82], [2.94, 4.22, 25.95], [-4.97, 11.63, 25.02], [-0.29, 8.37, 25.89], [-3.98, 3.6, 43.24], [-2.96, 13.57, 43.06], [-6.5, 5.77, 43.15], [-4.3, 9.33, 43.07], [-0.39, 11.6, 42.86], [-3.14, 7.7, 42.77], [-2.19, 5.87, 43.12], [-8.49, 9.46, 42.65], [2.2, 9.71, 42.63], [-2.56, 11.64, 42.61], [-3.32, 4.73, 41.56], [-2.29, 8.62, 41.14], [-8.49, 6.37, 41.15], [-4.16, 6.74, 41.22], [-6.24, 6.31, 41.07], [-0.58, 2.4, 41.12], [-6.52, 8.39, 40.86], [-5.44, 4.24, 40.92], [-2.64, 2.83, 40.93], [-8.7, 8.53, 40.75], [0.27, 3.58, 39.49], [-3.12, 7.44, 39.4], [-2.57, 5.28, 39.4], [0.31, 9.9, 39.19], [-6.05, 9.66, 39.14], [-3.23, 13.62, 39.13], [-3.95, 9.35, 39.08], [-6.7, 5.93, 38.91], [-0.5, 11.81, 38.88], [-9.57, 7.62, 38.79], [-0.56, 2.72, 37.52], [-6.65, 8.41, 37.4], [-3.82, 6.99, 37.38], [-2.75, 2.84, 37.37], [-3.0, 4.94, 37.24], [-8.73, 8.85, 37.24], [-5.06, 4.48, 37.11], [-0.79, 4.84, 37.1], [-1.34, 10.66, 37.09], [-5.9, 6.51, 36.96], [-1.1, 7.65, 35.68], [-5.87, 9.58, 35.64], [-0.83, 1.74, 35.6], [-7.02, 5.52, 35.42], [-3.23, 7.62, 35.36], [-0.4, 11.63, 35.36], [0.56, 9.73, 35.3], [-2.8, 5.48, 35.12], [-0.59, 5.66, 35.08], [-5.35, 7.59, 35.04], [-9.03, 8.74, 33.75], [-5.11, 4.58, 33.63], [-2.83, 2.38, 33.61], [-1.4, 10.77, 33.6], [-0.62, 2.29, 33.48], [-6.21, 6.39, 33.48], [-0.87, 4.38, 33.35], [-2.63, 8.26, 33.34], [-8.28, 6.83, 33.32], [-3.07, 4.5, 33.19], [-5.38, 7.61, 31.91], [-0.29, 11.47, 31.87], [-8.21, 9.32, 31.82], [-2.52, 5.89, 31.65], [-3.23, 13.64, 31.59], [2.43, 9.63, 31.59], [-6.76, 5.34, 31.53], [-1.07, 1.91, 31.36], [-3.33, 7.78, 31.31], [-3.9, 3.62, 31.27], [-6.21, 6.7, 30.01], [-1.03, 4.38, 29.87], [-0.97, 11.03, 29.79], [-8.39, 6.84, 29.86], [-8.7, 8.92, 29.75], [-3.09, 4.86, 29.69], [-2.25, 8.54, 29.59], [-6.48, 8.82, 29.6], [-4.18, 6.67, 29.59], [-0.25, 2.48, 29.43], [-3.96, 3.75, 28.05], [-3.02, 13.58, 28.14], [-6.46, 5.68, 28.09], [-4.25, 9.69, 27.8], [-0.38, 11.61, 27.77], [-3.3, 7.65, 27.81], [-2.26, 5.8, 27.82], [-8.54, 9.5, 27.62], [2.3, 9.7, 27.42], [-2.49, 11.62, 27.37], [-3.32, 4.86, 26.23], [-2.28, 8.71, 26.31], [-8.46, 6.74, 26.44], [-4.33, 6.71, 26.27], [-6.34, 6.38, 26.05], [-0.56, 2.4, 26.03], [-6.44, 8.51, 25.93], [-5.42, 4.27, 25.49], [-2.47, 3.01, 25.98], [-8.6, 8.62, 25.71]], "largest_force_eV_per_A": 0.046}, "notes_on_the_results": {"known_limit": "Where our DFT code holds a lanthanide's 4f shell in the core, it uses pslibrary's PAW files with an added f projector. That projector was set by agreement with VASP, so a repeat in VASP isn't wholly independent. ", "warnings": ["In the slab of Lu₂O₃, the elements' potentials have shifted from the bulk's by amounts that differ by 0.27 eV, and their mean places its edges.", "The joined cell has rearranged, moving an atom of O in Lu₂O₃ by 1.2 Å, and another search could end elsewhere."]}, "run_times": ["structure search with the learned potential PET-MAD and D3 (308 atoms): 625 s on 16 vCPUs (Intel Xeon).", "r²SCAN+rVV10 potentials and edges of a bulk crystal in our DFT code (4 atoms): 5 s on 16 vCPUs (AMD EPYC).", "HSE06 band edges of a bulk crystal in our DFT code (4 atoms): 7 s on 16 vCPUs (AMD EPYC).", "r²SCAN+rVV10 potentials and edges of a bulk crystal in our DFT code (40 atoms): 13 s on 16 vCPUs (AMD EPYC).", "HSE06 band edges of a bulk crystal in our DFT code (40 atoms): 102 s on 60 vCPUs (AMD EPYC).", "r²SCAN+rVV10 relaxation of a slab in our DFT code, 5 runs (200 to 308 atoms): 1,377 to 16,264 s each on 16 vCPUs (AMD EPYC).", "r²SCAN+rVV10 single point of a slab in our DFT code, 4 runs (200 to 308 atoms): 455 to 4,002 s each on 16 vCPUs (AMD EPYC).", "r²SCAN+rVV10 relaxation of a slab in our DFT code (108 atoms): 77 s on 16 vCPUs (AMD EPYC).", "r²SCAN+rVV10 single point of a slab in our DFT code (108 atoms): 54 s on 16 vCPUs (AMD EPYC)."]}